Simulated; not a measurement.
{"material": "Fm-3m PbSe(100) on Imma Zn₂SnO₄(001) [spinel (100)]", "family": "junctions of semiconductors and insulators", "design": {"substrate": "Zn2SnO4", "film": "PbSe", "fit": 1}, "method": "One abrupt interface between two stoichiometric slabs in vacuum, at 0 K, with the film strained to the substrate. Indices are on the axes of each space group's standard setting. Each crystal was relaxed beforehand in r²SCAN+rVV10 in VASP. The learned potential PET-MAD ranked its faces and endings, and with D3 chose the arrangement, and but for magnetic metals and some other magnets set the film's thinning and inner displacements and each slab's far face, which DFT holds as they are. r²SCAN+rVV10 in our DFT code (PAW, 480 eV, dipole correction) relaxed up to 6 Å on each side of the interface, and the same atoms of each slab alone, for up to three pairs of endings. The values are those of the pair with the highest work of separation less the cost of its two cuts, which is the potential's less what the bare slabs gain in DFT. That pair's bare substrate is then looked up in a table, made once beforehand, of the slabs that this library's calculations relaxed for the same cut of that face. The lowest in the same cell and on the same k-mesh is taken, unless one on another mesh, or in a smaller cell that tiles this one, is clearly lower. Any with more paired anions is passed over. The table's slab is run as it stands, in this cell and on this k-mesh, and here it's 0.13 J/m² lower than the search's own. So the work of separation, the substrate's bare levels and the dipole are that slab's. The bare film is the search's own, and may not be its lowest. The field that carries the joined cell's band edges to the interface is still fitted with the search's own slab. Band edges are those of the unstrained bulk crystals in HSE06, plus any spin–orbit shift, lined up by the atoms' potentials in each slab's middle, and followed to the interface along any field there. The spin–orbit shifts of PbSe are HSE06's own, on that build. They're how far the whole zone's edges move, against the mean potential, when the coupling is turned on. The spin–orbit shifts of Zn₂SnO₄ are from r²SCAN in VASP.", "check_against_measurements": {"summary": "The valence offsets were compared with published measurements on 103 pairs, whatever face was measured, and the conduction offsets on 40, many of them derived from measured gaps. They were 0.91 and 0.93 eV off (root mean square). Half of the valence offsets were within 0.38 eV, but 19 missed by over 1 eV, and the worst by 3.9 eV. Sorted afterwards, those with a face that is said to be made neutral by a partly filled plane, or with a warning of a field, did no better than predicting no change, and those with a gap of over 6 eV were about 1.2 eV off. The work and the dipole are unchecked. About a fifth of the library was added after this comparison: most of its magnets, ordered alloys and semimetals, every crystal of over 24 atoms, and those with Pr, Nd or a noble gas.", "properties": {"valence offset": {"bar": "missed, with a mean error in a change of 0.92 eV, against a bar of 0.35 and 1.76 for predicting no change", "least_change_taken_as_resolved": "0.95 eV"}, "conduction offset": {"bar": "missed, with a mean error in a change of 0.70 eV, against a bar of 0.35 and 1.42 for predicting no change", "least_change_taken_as_resolved": "0.95 eV"}}}, "known_limit": "Our DFT code often warns that a k-mesh, which is shifted off Γ, lacks the crystal's symmetry. For 107 bulk crystals with that warning, the HSE06 gaps were within 0.1 eV of VASP's. Its effect on the slabs is untested.", "warnings": ["Zn₂SnO₄ is a small ordered cell, which stands for a crystal whose mixed atoms are usually disordered. Its gap and band edges may differ from a random one's by a few tenths of an eV.", "Nothing tests how far the two crystals would react in time, or whether this interface could be grown. Other faces, endings or oxygen contents can give very different values."], "caution": "Some of these results are doubtful; see the notes after them.", "substrate": {"formula": "Zn2SnO4", "space_group": "Imma", "lattice_lengths_A": [5.984, 6.236, 8.66], "face": "(001)", "cells_in_the_ending": 1, "outer_planes_before_relaxing": "Zn, Zn₂O₄ at 0.9 Å, Zn at 1.9 Å", "on_the_relaxed_bare_face": "each element's outermost atom lies at a depth of 0.0 Å for O, 0.3 Å for Zn and 2.9 Å for Sn", "hse06_gap_eV": 2.82, "r2scan_rvv10_gap_without_spin_orbit_coupling_eV": 1.53, "spin_orbit_coupling_included": true, "bare_ionisation_energy_eV": 6.52, "bare_electron_affinity_eV": 3.7}, "film": {"formula": "PbSe", "space_group": "Fm-3m", "lattice_lengths_A": [6.145, 6.145, 6.145], "face": "(100)", "cells_in_the_ending": 1, "outer_planes_before_relaxing": "PbSe, PbSe at 3.1 Å", "on_the_relaxed_bare_face": "each element's outermost atom lies at a depth of 0.0 Å for Se and 0.1 Å for Pb", "note": "The lattice lengths are the unstrained crystal's, and the bare levels the strained film's.", "hse06_gap_eV": 0.15, "r2scan_rvv10_gap_without_spin_orbit_coupling_eV": 0.57, "spin_orbit_coupling_included": true, "bare_ionisation_energy_eV": 4.49, "bare_electron_affinity_eV": 4.34}, "fit": "2 cells of PbSe(100) on 1 of Zn₂SnO₄(001), with [010] along [100], in 37.3 Å² and 116 atoms; the film is strained by +1.5% and −2.6% in the plane and +0.4% along its normal", "values": {"valence_offset_eV": 2.33, "conduction_offset_eV": -0.34, "work_of_separation_J_per_m2": 0.95, "shortest_distance_across_A": 2.38, "interface_dipole_eV": 0.3, "alignment": "straddling (type I), with the lower conduction edge in PbSe and the higher valence edge in PbSe"}, "standard_errors": {}, "definitions": {"valence_offset_eV": "The film's valence edge less the substrate's.", "conduction_offset_eV": "The film's conduction edge less the substrate's.", "work_of_separation_J_per_m2": "The energy to part the interface into two relaxed slabs, with the film still strained.", "shortest_distance_across_A": "The shortest distance between an atom of the substrate and one of the film.", "interface_dipole_eV": "How far joining raises the film's levels against the substrate's, from where a common vacuum level puts them."}, "search": ["the learned potential PET-MAD, with D3's dispersion, relaxed 32 placings of 2 pairs of endings, and has a work of separation of 1.10 J/m² for this one, against its own bare slabs", "Zn₂SnO₄ ends, before relaxing and in one cell of its face, in Zn, Zn₂O₄ at 0.9 Å, Zn at 1.9 Å", "PbSe ends, before relaxing and in one cell of its face, in PbSe, PbSe at 3.1 Å", "Zn₂SnO₄'s indices are on its ordered cell's axes, and its (001) is the (100) face of its parent spinel"], "other_endings": ["with Zn₂SnO₄ ending in Sn₂O₄, Zn at 1.2 Å, Zn₂O₄ at 2.2 Å, the search's own cells rank 0.20 J/m² behind in the same DFT, and that pair was taken no further"], "bonding": "shortest distance across 2.38 Å (Se–Zn, the film's atom first); contacts within 1.17 times their covalent radii and 0.7 Å of both atoms' shortest: Se–Zn 5.4 per nm² at 2.38–2.60 Å, Pb–Zn 5.4 per nm² at 3.05–3.07 Å", "structure": {"cell_A": [[5.984, 0.0, 0.0], [0.0, 6.236, 0.0], [0.0, 0.0, 61.44]], "symbols": "O O Sn Sn O O Zn O O Zn Zn O O Zn O O Sn Sn O O Zn O O Zn Zn O O Zn O O Sn Sn O O Zn O O Zn Zn O O Zn O O Sn Sn O O Zn O O Zn Zn O O Zn O O Sn Sn O O Zn O O Zn Zn O O Zn O O Sn Sn O O Zn O O Zn Zn O O Zn Pb Se Pb Se Pb Se Pb Se Pb Se Pb Se Pb Se Pb Se Pb Se Pb Se Pb Se Pb Se Pb Se Pb Se Pb Se Pb Se", "substrate_atoms": 84, "positions_from_the_learned_potential_A": [[4.64, 4.68, 6.6], [1.34, 4.68, 6.61], [5.98, 6.23, 6.81], [5.98, 3.12, 6.82], [1.32, 1.56, 6.67], [4.66, 1.56, 6.67], [2.99, 4.67, 7.78], [5.98, 0.1, 8.82], [5.98, 3.01, 8.82], [1.52, 1.56, 8.81], [4.45, 1.56, 8.81], [2.99, 3.03, 8.94], [2.99, 0.08, 8.94], [5.98, 4.68, 9.85], [1.6, 1.56, 10.98], [4.38, 1.56, 10.98], [2.99, 3.12, 10.99], [2.99, 6.24, 10.99], [4.38, 4.68, 11.03], [1.6, 4.68, 11.03], [0.0, 1.56, 12.21], [2.99, 3.22, 13.03], [2.99, 6.13, 13.03], [4.49, 4.68, 13.15], [1.5, 4.68, 13.15], [0.0, 6.13, 13.28], [0.0, 3.22, 13.28], [2.99, 1.56, 14.1], [4.59, 4.68, 15.31], [1.4, 4.68, 15.31], [0.0, 0.0, 15.32], [0.0, 3.12, 15.32], [1.4, 1.56, 15.32], [4.59, 1.56, 15.32], [2.99, 4.68, 16.54], [0.0, 0.11, 17.36], [0.0, 3.01, 17.36], [1.5, 1.56, 17.48], [4.49, 1.56, 17.48], [2.99, 3.01, 17.61], [2.99, 0.11, 17.61], [0.0, 4.68, 18.43], [1.59, 1.56, 19.64], [4.39, 1.56, 19.64], [2.99, 3.12, 19.65], [2.99, 0.0, 19.65], [4.39, 4.68, 19.65], [1.59, 4.68, 19.65], [0.0, 1.56, 20.87], [2.99, 3.22, 21.69], [2.99, 6.13, 21.69], [4.49, 4.68, 21.81], [1.5, 4.68, 21.81], [0.0, 6.13, 21.94], [0.0, 3.22, 21.94], [2.99, 1.56, 22.76], [4.59, 4.68, 23.97], [1.4, 4.68, 23.97], [0.0, 0.0, 23.98], [0.0, 3.12, 23.98], [1.4, 1.56, 23.98], [4.59, 1.56, 23.98], [2.99, 4.68, 25.2], [0.0, 0.12, 26.02], [0.0, 3.01, 26.02], [1.51, 1.56, 26.11], [4.48, 1.56, 26.13], [2.99, 3.02, 26.27], [2.99, 0.1, 26.27], [0.02, 4.68, 27.05], [1.62, 1.56, 28.29], [4.35, 1.56, 28.31], [2.98, 3.14, 28.3], [2.97, 6.21, 28.3], [4.41, 4.68, 28.29], [1.58, 4.68, 28.35], [0.01, 1.56, 29.42], [3.07, 3.28, 30.36], [3.07, 6.07, 30.36], [4.74, 4.68, 30.34], [1.45, 4.68, 30.67], [0.04, 6.22, 30.63], [0.04, 3.14, 30.63], [3.45, 1.56, 31.1], [4.15, 1.54, 54.8], [4.15, 4.64, 54.84], [4.15, 4.65, 51.93], [4.15, 1.53, 51.92], [4.15, 1.54, 48.72], [4.15, 4.66, 48.72], [4.15, 4.66, 45.64], [4.15, 1.54, 45.64], [4.15, 1.54, 42.55], [4.15, 4.66, 42.55], [4.15, 4.66, 39.47], [4.15, 1.54, 39.47], [4.12, 1.56, 36.47], [4.19, 4.66, 36.31], [4.08, 4.66, 33.43], [4.09, 1.55, 33.41], [1.16, 4.66, 54.8], [1.16, 1.52, 54.84], [1.16, 1.54, 51.93], [1.16, 4.64, 51.92], [1.15, 4.66, 48.72], [1.15, 1.54, 48.72], [1.15, 1.54, 45.64], [1.15, 4.66, 45.64], [1.15, 4.66, 42.55], [1.15, 1.54, 42.55], [1.15, 1.54, 39.47], [1.15, 4.66, 39.47], [1.18, 4.72, 36.25], [1.17, 1.52, 36.47], [0.69, 1.54, 32.4], [1.26, 4.68, 33.35]], "relaxed_positions_A": [[4.64, 4.68, 6.6], [1.34, 4.68, 6.61], [5.98, 6.23, 6.81], [5.98, 3.12, 6.82], [1.32, 1.56, 6.67], [4.66, 1.56, 6.67], [2.99, 4.67, 7.78], [5.98, 0.1, 8.82], [5.98, 3.01, 8.82], [1.52, 1.56, 8.81], [4.45, 1.56, 8.81], [2.99, 3.03, 8.94], [2.99, 0.08, 8.94], [5.98, 4.68, 9.85], [1.6, 1.56, 10.98], [4.38, 1.56, 10.98], [2.99, 3.12, 10.99], [2.99, 6.24, 10.99], [4.38, 4.68, 11.03], [1.6, 4.68, 11.03], [0.0, 1.56, 12.21], [2.99, 3.22, 13.03], [2.99, 6.13, 13.03], [4.49, 4.68, 13.15], [1.5, 4.68, 13.15], [0.0, 6.13, 13.28], [0.0, 3.22, 13.28], [2.99, 1.56, 14.1], [4.59, 4.68, 15.31], [1.4, 4.68, 15.31], [0.0, 0.0, 15.32], [0.0, 3.12, 15.32], [1.4, 1.56, 15.32], [4.59, 1.56, 15.32], [2.99, 4.68, 16.54], [0.0, 0.11, 17.36], [0.0, 3.01, 17.36], [1.5, 1.56, 17.48], [4.49, 1.56, 17.48], [2.99, 3.01, 17.61], [2.99, 0.11, 17.61], [0.0, 4.68, 18.43], [1.59, 1.56, 19.64], [4.39, 1.56, 19.64], [2.99, 3.12, 19.65], [2.99, 0.0, 19.65], [4.39, 4.68, 19.65], [1.59, 4.68, 19.65], [0.0, 1.56, 20.87], [2.99, 3.22, 21.69], [2.99, 6.13, 21.69], [4.49, 4.68, 21.81], [1.5, 4.68, 21.81], [0.0, 6.13, 21.94], [0.0, 3.22, 21.94], [2.99, 1.56, 22.76], [4.59, 4.68, 23.97], [1.4, 4.68, 23.97], [0.0, 0.0, 23.98], [0.0, 3.12, 23.98], [1.4, 1.56, 23.98], [4.59, 1.56, 23.98], [2.99, 4.68, 25.2], [0.0, 0.11, 26.01], [0.0, 3.01, 26.01], [1.51, 1.56, 26.12], [4.48, 1.56, 26.14], [2.99, 3.02, 26.26], [2.99, 0.1, 26.26], [0.02, 4.68, 27.07], [1.61, 1.56, 28.27], [4.35, 1.56, 28.29], [2.97, 3.14, 28.3], [2.97, 6.21, 28.3], [4.4, 4.68, 28.28], [1.58, 4.68, 28.32], [0.01, 1.56, 29.42], [3.07, 3.27, 30.34], [3.07, 6.08, 30.34], [4.74, 4.68, 30.34], [1.45, 4.67, 30.73], [0.03, 6.21, 30.61], [0.03, 3.14, 30.61], [3.49, 1.56, 31.11], [4.18, 1.56, 54.78], [4.19, 4.66, 54.82], [4.19, 4.67, 51.92], [4.19, 1.54, 51.9], [4.18, 1.56, 48.71], [4.18, 4.67, 48.71], [4.18, 4.67, 45.62], [4.18, 1.56, 45.62], [4.18, 1.56, 42.54], [4.18, 4.67, 42.54], [4.18, 4.67, 39.45], [4.18, 1.56, 39.45], [4.17, 1.56, 36.5], [4.21, 4.67, 36.31], [4.14, 4.67, 33.45], [4.12, 1.55, 33.41], [1.19, 4.67, 54.78], [1.2, 1.54, 54.82], [1.19, 1.55, 51.92], [1.19, 4.66, 51.9], [1.19, 4.67, 48.71], [1.19, 1.56, 48.71], [1.19, 1.56, 45.62], [1.19, 4.67, 45.62], [1.19, 4.67, 42.54], [1.19, 1.56, 42.54], [1.19, 1.56, 39.45], [1.19, 4.67, 39.45], [1.21, 4.7, 36.31], [1.18, 1.55, 36.41], [0.72, 1.55, 32.4], [1.29, 4.68, 33.33]], "largest_force_eV_per_A": 0.07}, "notes_on_the_results": {"warnings": ["Spin–orbit coupling may close or invert PbSe's gap, so its edges may be out by a few tenths of an eV.", "Alone, the slab of Zn₂SnO₄ has rearranged, moving an atom of Zn by 2.3 Å. Its bare levels are that slab's, and the work is measured against it.", "The method joins the film to the table's slab again only where under 0.5 J/m² of work is left, so this joined cell is the search's own, and may not be the lowest. A lower one would have a higher work, and could have another line-up and dipole.", "The comparison with measurements had each search's own bare slabs and joined cell, so it doesn't test a work that is found this way.", "The comparison with measurements had no search of the whole zone, and took every spin–orbit shift from r²SCAN, so it doesn't test how the edges of PbSe are found here."]}, "run_times": ["structure search with the learned potential PET-MAD and D3 (116 atoms): 428 s on 16 vCPUs (AMD EPYC).", "r²SCAN+rVV10 potentials and edges of a bulk crystal in our DFT code, 2 runs (2 to 14 atoms): 4 to 10 s each on 16 vCPUs (AMD EPYC).", "HSE06 band edges of a bulk crystal in our DFT code, 2 runs (2 to 14 atoms): 6 to 15 s each on 16 vCPUs (AMD EPYC).", "r²SCAN+rVV10 relaxation of a slab in our DFT code, 5 runs (32 to 116 atoms): 39 to 462 s each on 16 vCPUs (AMD EPYC).", "r²SCAN+rVV10 single point of a slab in our DFT code, 5 runs (32 to 116 atoms): 16 to 243 s each on 16 vCPUs (AMD EPYC, Intel Xeon).", "r²SCAN+rVV10 single point of the table's slab in our DFT code (84 atoms): 36 s on 16 vCPUs (AMD EPYC).", "HSE06 band edges of Zn₂SnO₄, at listed points and over the zone, in our DFT code (14 atoms): 13 s on 16 vCPUs (Intel Xeon).", "HSE06 band edges of PbSe, at listed points and over the zone, in our DFT code (2 atoms): 9 s on 16 vCPUs (Intel Xeon).", "HSE06 band edges of PbSe over the zone, without and with spin–orbit coupling, each started from r²SCAN, in our DFT code (2 atoms): 41 s on 16 vCPUs (Intel Xeon)."]}